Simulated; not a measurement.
{"formula": "FrCuPuS3", "space_group": "Cmcm", "property": "phonon spectrum", "method": {"name": "harmonic phonons by finite displacements in r²SCAN+rVV10", "program": "Our DFT code for the forces and phonopy 4.13 for the interpolation, with our own scripts for the force constants and sums", "known_error": "In our tests of r²SCAN, 11 of 136 crystals with a measured structure had an imaginary mode, and in 7 crystals whose lowest mode was at 20i to 73i cm⁻¹, VASP's lay within 9 cm⁻¹ of it."}, "notes": ["The force constants are from frozen waves at 6 distinct wavevectors, on a superlattice that is at least 8 Å across.", "The band gap in r²SCAN+rVV10 is too small for Born charges, so the LO–TO splitting is left out near Γ, and the top of each band of modes may be too low. So may the highest frequency, and any gap between the bands may be too wide or not be real.", "The zone's boundary is listed only where a wave doubles the cell.", "The dispersion's lines are in the reciprocal axes of the conventional cell, and run from Γ up to the wave that doubles the primitive cell. A point with * is interpolated, which is least sure for the lowest branches, and can make a real mode imaginary. On a superlattice under 10 Å across, a low mode with * can be off by half or more, as one was in our test of HfVGe. Without the LO–TO splitting, its longitudinal modes may be too low at ζ = 0, and any interpolated point is less sure.", "A negative frequency is an imaginary one.", "Wavevectors q are in the reciprocal axes of the conventional cell. After ≡ comes the shortest equivalent one.", "The vibrations are calculated without spin–orbit coupling, which can shift them with such heavy atoms.", "We haven't tested the vibrations of any compound of Np, Pu, Am or Cm against measurement.", "The remaining notes are on the crystal's structure and ground state.", "Nearly all the compounds of Fr from which the hull is built are copies of like elements' compounds, so a missing competing phase is likelier than usual.", "A partly filled 5f shell has several states in r²SCAN, and a calculation can end in one that is up to 0.1 eV per atom above the lowest, with another gap and another ranking of the magnetic orders.", "r²SCAN puts the filled 5f levels of plutonium too high and the empty ones too low, so the real gap may be much wider than r²SCAN's.", "r²SCAN+rVV10 can choose the wrong magnetic order, or give one to a crystal that really has none."], "caution": "Some of these results are doubtful; see the notes after them.", "values": {"has_imaginary_modes": true, "most_imaginary_frequency_cm-1": -62, "most_imaginary_at": "Γ", "highest_frequency_cm-1": 319, "optical_frequencies_at_gamma_cm-1": [-62, 40, 43, 47, 48, 51, 58, 63, 72, 83, 93, 95, 117, 121, 136, 205, 208, 215, 219, 224, 224, 227, 234, 236, 240, 248, 250, 269, 274, 279, 287, 294, 319], "frequencies_at_zone_boundary_cm-1": {"q = (1, 0, 0) ≡ (0, 1, 0)": [-59, 27, 29, 33, 37, 39, 40, 48, 52, 58, 60, 68, 81, 93, 96, 116, 122, 136, 205, 208, 214, 219, 223, 224, 227, 233, 235, 237, 252, 252, 270, 278, 278, 289, 295, 319], "q = (0, 0, 1/2)": [26, 26, 26, 26, 42, 42, 50, 50, 69, 69, 79, 79, 81, 81, 92, 92, 133, 133, 206, 206, 221, 221, 227, 227, 227, 227, 237, 237, 248, 248, 275, 275, 283, 283, 311, 311], "q = (1, 0, 1/2) ≡ (0, 1, 1/2)": [31, 31, 38, 38, 41, 41, 52, 52, 57, 57, 80, 80, 81, 81, 92, 92, 133, 133, 207, 207, 221, 221, 224, 224, 227, 227, 237, 237, 251, 251, 275, 275, 283, 283, 311, 311], "q = (1/2, 1/2, 0)": [37, 37, 51, 52, 59, 65, 70, 70, 81, 88, 91, 101, 104, 108, 109, 117, 128, 134, 213, 214, 218, 221, 230, 232, 234, 234, 241, 243, 248, 254, 272, 272, 273, 277, 280, 315], "q = (1/2, 1/2, 1/2)": [37, 37, 52, 52, 62, 62, 72, 72, 90, 90, 94, 94, 104, 104, 116, 116, 126, 126, 215, 215, 220, 220, 227, 227, 238, 238, 240, 240, 255, 255, 265, 265, 277, 277, 302, 302]}, "dispersion_cm-1": {"(ζ, 0, 0)": {"ζ = 0": [-62, 0, 0, 0, 40, 43, 47, 48, 51, 58, 63, 72, 83, 93, 95, 117, 121, 135, 205, 208, 215, 219, 224, 224, 227, 234, 236, 240, 248, 250, 269, 274, 279, 287, 294, 319], "ζ = 1/2*": [36, 37, 50, 53, 59, 64, 70, 71, 81, 89, 91, 101, 104, 109, 109, 117, 128, 134, 213, 214, 218, 221, 230, 233, 233, 234, 241, 243, 248, 255, 271, 272, 274, 277, 280, 315], "ζ = 1": [-59, 27, 29, 33, 37, 39, 40, 48, 52, 58, 60, 68, 81, 93, 96, 116, 122, 136, 205, 208, 214, 219, 223, 224, 227, 233, 235, 237, 252, 252, 270, 278, 278, 289, 295, 319]}, "(0, ζ, 0)": {"ζ = 0": [-62, 0, 0, 0, 40, 43, 47, 48, 51, 58, 63, 72, 83, 93, 95, 117, 121, 135, 205, 208, 215, 219, 224, 224, 227, 234, 236, 240, 248, 250, 269, 274, 279, 287, 294, 319], "ζ = 1/2*": [-60, 17, 18, 30, 37, 39, 44, 45, 52, 58, 66, 68, 82, 93, 96, 117, 122, 136, 205, 208, 215, 219, 223, 224, 227, 234, 236, 237, 250, 251, 269, 276, 278, 288, 295, 319], "ζ = 1": [-59, 27, 29, 33, 37, 39, 40, 48, 52, 58, 60, 68, 81, 93, 96, 116, 122, 136, 205, 208, 214, 219, 223, 224, 227, 233, 235, 237, 252, 252, 270, 278, 278, 289, 295, 319]}, "(0, 0, ζ)": {"ζ = 0": [-62, 0, 0, 0, 40, 43, 47, 48, 51, 58, 63, 72, 83, 93, 95, 117, 121, 135, 205, 208, 215, 219, 224, 224, 227, 234, 236, 240, 248, 250, 269, 274, 279, 287, 294, 319], "ζ = 1/4*": [-30, 13, 17, 29, 40, 41, 45, 49, 56, 60, 66, 71, 86, 93, 93, 103, 128, 135, 205, 207, 219, 220, 223, 225, 228, 234, 237, 237, 248, 249, 273, 274, 281, 285, 299, 318], "ζ = 1/2": [26, 26, 26, 26, 42, 42, 50, 50, 69, 69, 79, 79, 81, 81, 92, 92, 133, 133, 206, 206, 221, 221, 227, 227, 227, 227, 237, 237, 248, 248, 275, 275, 283, 283, 311, 311]}}, "density_of_states": {"bin_width_cm-1": 20, "percent_of_modes": [0, 7, 11, 9, 10, 6, 6, 0, 0, 0, 9, 15, 9, 10, 4, 3], "percent_imaginary": 0.4}, "mean_frequency_cm-1": null, "zero_point_energy_meV_per_atom": null, "vibrational_entropy_J_per_K_mol_atoms": null, "isochoric_heat_capacity_J_per_K_mol_atoms": null}, "structure": {"cell": {"a": 4.007, "b": 15.414, "c": 10.302}, "sites": [["Fr", "4c", 0, 0.26, 0.25], ["Cu", "4c", 0, 0.5351, 0.25], ["Pu", "4a", 0, 0, 0], ["S", "4c", 0, 0.9504, 0.25], ["S", "8f", 0, 0.3893, 0.5588]], "relaxed_in": "r²SCAN+rVV10", "starting_structure": "a guess, made by putting other elements into another crystal's structure, with its cell estimated from like compounds, by learned potentials and a fit to DFT's volumes"}, "ground_state": {"method": "r²SCAN+rVV10", "program": "our DFT code", "energy_above_hull_meV_per_atom": 0, "magnetic_order": "ferromagnetic", "kind_of_order_is_decided_in_this_method": false}, "notes_on_the_results": {"notes": ["With so small a gap the electrons are smeared by 0.15 eV, as a metal's are, which can put some of them across it.", "There are imaginary modes at 2 of the 6 wavevectors that were calculated. The lowest calculated mode is 62i cm⁻¹ at Γ. It has 85% of its kinetic energy on Cu and 14% on S, and moves the atoms mostly along a. Cu moves furthest. So the crystal would distort at 0 K, unless zero-point motion prevents it. Heat can make such a structure stable, which harmonic phonons can't show.", "The sums over the modes don't count as values, since they need every mode to be real. With every imaginary mode, which is 0.4% of all, taken as a real one of the same size, the sums over the zone give a mean frequency of 162 cm⁻¹, a zero-point energy of 30.1 meV per atom, and at 298 K an entropy of 37.4 and a heat capacity of 23.4 J/(K·mol of atoms). The lowest gap in the spectrum runs from 136 to 205 cm⁻¹.", "The forces are those of its calculated ferromagnetic order at 0 K.", "The remaining notes are on the crystal's structure and ground state.", "The ground state's moments on plutonium are the spins alone, without the orbital moments that spin–orbit coupling brings. The real moments on plutonium, and their order, may be quite different, or they may vanish.", "The magnetic order is undecided, since the lowest states are too close to rank with confidence."]}, "run_times": {"this_property": ["Our DFT code, r²SCAN+rVV10 single point, 55 runs (spin-polarised): from 6.9 min (12 atoms, 256 k-points) to 33 min (24 atoms, 128 k-points) on 16 vCPUs, summing to 18 h.", "phonopy, phonon spectrum and thermal properties from given force constants (12 atoms): 1 s on 4 vCPUs (AMD EPYC).", "phonopy, phonon density of states from given force constants (12 atoms): 1 s on 4 vCPUs (AMD EPYC).", "phonopy, phonon dispersion from given force constants (12 atoms): 1 s on 4 vCPUs (AMD EPYC).", "Together these used 290 vCPU-hours."]}}